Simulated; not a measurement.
{"material": "P6₃/mmc Tc(10-11) on Pm-3m Sr₃BiN(100)", "family": "metals on semiconductors and insulators", "design": {"substrate": "Sr3BiN", "film": "Tc", "fit": 1}, "method": "One abrupt interface between two stoichiometric slabs in vacuum, at 0 K, with the film strained to the substrate. Indices are on the axes of each space group's standard setting. Each crystal was relaxed beforehand in r²SCAN+rVV10 in VASP. The learned potential PET-MAD ranked its faces and endings, and with D3 chose the arrangement, and but for magnetic metals and some other magnets set the film's thinning and inner displacements and each slab's far face, which DFT holds as they are. r²SCAN+rVV10 in our DFT code (PAW, 480 eV, dipole correction) relaxed up to 6 Å on each side of the interface, and the same atoms of each slab alone, for up to three pairs of endings. The values are those of the pair with the highest work of separation less the cost of its two cuts, which is the potential's less what the bare slabs gain in DFT. Band edges are those of the unstrained bulk crystals in HSE06, plus any spin–orbit shift, lined up by the atoms' potentials in each slab's middle, and followed to the interface along any field there. The spin–orbit shifts of Sr₃BiN are HSE06's own, on that build. They're how far the whole zone's edges move, against the mean potential, when the coupling is turned on.", "check_against_measurements": {"summary": "The barriers were compared with published measurements on 249 pairs, whatever face was measured and with a pair's two barriers related by its measured gap, and were 0.45 eV off for electrons and 0.53 for holes (root mean square), with the largest misses on wide gaps. Their differences between two substrates under one metal beat predicting none, though for electrons only narrowly without the gaps of over 5 eV, but those between two metals on one substrate didn't: they were 0.44 eV off against 0.38, though 70% of those measured at 0.2 eV or more had the right sign. The works were compared with those of 62 pairs, mostly from liquid drops on ceramics or glass and then raised by 28% (the median by which the solid metals' calculated surface energies exceed their liquids' measured surface tensions), and were 0.76 J/m² too high on average, most of all on nitrides, SiC and diamond, and their differences were worse than predicting none (1.04 against 0.54 J/m²). The dipole is unchecked. Where two metals' barriers were calculated to differ by 0.65 eV or more, the measured difference was typically a third of that, so a ranking of metals is the calculation's, and may not hold in real contacts. The 25 electron barriers that were calculated at 0.6 eV or less, with 1.5 eV or more for holes, were 0.5 eV too low on average. About a fifth of the library was added after this comparison: most of its magnets, ordered alloys and semimetals, every crystal of over 24 atoms, and those with Pr, Nd or a noble gas. Eleven electron barriers with those metals, seven of them Cr's, were then 0.77 eV off, or 0.43 without Cr on BN, which was 2.2 eV too low. Three more were stopped unfinished.", "properties": {"electron barrier": {"bar": "missed, with an error in a change of substrate of 0.63 eV, against a bar of 0.40 and 1.31 for predicting no change", "least_change_taken_as_resolved": "0.65 eV"}, "hole barrier": {"bar": "missed, with an error in a change of substrate of 0.80 eV, against a bar of 0.40 and 1.71 for predicting no change", "least_change_taken_as_resolved": "0.8 eV"}}, "failed": {"a barrier's change between two metals on one substrate": "an error of 0.44 eV, against a bar of 0.40 and 0.38 for predicting no change", "work of separation": "an error in a change of 1.04 J/m², against a bar of 0.45 and 0.54 for predicting no change"}}, "known_limit": "Against measurements of liquid metals on crystals with a gap, this method's works of separation did worse than predicting no change. They are those of ideal, clean faces, and can be many times the measured ones, above all on diamond, SiC and nitrides.", "warnings": ["Nothing tests how far the two crystals would react in time, or whether this interface could be grown. Other faces, endings or oxygen contents can give very different values."], "caution": "Some of these results are doubtful; see the notes after them.", "substrate": {"formula": "Sr3BiN", "space_group": "Pm-3m", "lattice_lengths_A": [5.209, 5.209, 5.209], "face": "(100)", "cells_in_the_ending": 2, "outer_planes_before_relaxing": "Sr₂N, Sr₂Bi₂ at 2.6 Å", "on_the_relaxed_bare_face": "each element's outermost atom lies at a depth of 0.0 Å for Sr, 0.1 Å for N and 2.4 Å for Bi", "hse06_gap_eV": 0.58, "r2scan_rvv10_gap_without_spin_orbit_coupling_eV": 0.55, "spin_orbit_coupling_included": true, "bare_ionisation_energy_eV": 2.09, "bare_electron_affinity_eV": 1.51}, "film": {"formula": "Tc", "space_group": "P6_3/mmc", "lattice_lengths_A": [2.733, 2.733, 4.377], "face": "(10-11)", "cells_in_the_ending": 1, "outer_planes_before_relaxing": "Tc, Tc at 0.3 Å, Tc at 2.1 Å, Tc at 2.4 Å", "note": "The lattice lengths are the unstrained crystal's, and the bare levels the strained film's.", "bare_work_function_eV": 4.95}, "fit": "4 cells of Tc(10-11) on 2 of Sr₃BiN(100), with [1-210] along [001], in 54.3 Å² and 98 atoms; the film is strained by +4.7% and −4.7% in the plane and +0.5% along its normal", "values": {"electron_barrier_eV": 0.3, "hole_barrier_eV": 0.27, "work_of_separation_J_per_m2": 2.06, "shortest_distance_across_A": 2.09, "interface_dipole_eV": 3.13}, "standard_errors": {}, "definitions": {"electron_barrier_eV": "The substrate's conduction edge less the Fermi level.", "hole_barrier_eV": "The Fermi level less the substrate's valence edge.", "work_of_separation_J_per_m2": "The energy to part the interface into two relaxed slabs, with the film still strained.", "shortest_distance_across_A": "The shortest distance between an atom of the substrate and one of the film.", "interface_dipole_eV": "How far joining raises the film's levels against the substrate's, from where a common vacuum level puts them."}, "search": ["the learned potential PET-MAD, with D3's dispersion, relaxed 32 placings, and has a work of separation of 1.89 J/m² for this one", "Sr₃BiN(100) is made neutral by a partly filled outer plane, and ends, before relaxing and in 2 cells of its face, in Sr₂N, Sr₂Bi₂ at 2.6 Å", "Tc ends, before relaxing and in one cell of its face, in Tc, Tc at 0.3 Å, Tc at 2.1 Å, Tc at 2.4 Å"], "other_endings": [], "bonding": "shortest distance across 2.09 Å (Tc–N, the film's atom first); contacts within 1.17 times their covalent radii and 0.7 Å of both atoms' shortest: Tc–N 5.5 per nm² at 2.09–2.16 Å, Tc–Sr 5.5 per nm² at 2.95–3.48 Å", "structure": {"cell_A": [[0.0, 5.209, 0.0], [-10.418, 0.0, 0.0], [0.0, 0.0, 53.76]], "symbols": "Sr Sr N Sr Bi Sr Bi Sr Sr N Sr Sr N Sr Bi Sr Bi Sr Sr N Sr Sr N Sr Bi Sr Bi Sr Sr N Sr Sr N Sr Bi Sr Bi Sr Sr N Sr Sr N Sr Bi Sr Bi Sr Sr N Tc Tc Tc Tc Tc Tc Tc Tc Tc Tc Tc Tc Tc Tc Tc Tc Tc Tc Tc Tc Tc Tc Tc Tc Tc Tc Tc Tc Tc Tc Tc Tc Tc Tc Tc Tc Tc Tc Tc Tc Tc Tc Tc Tc Tc Tc Tc Tc", "substrate_atoms": 50, "positions_from_the_learned_potential_A": [[-0.29, 2.61, 7.51], [-3.16, 0.0, 7.39], [-2.52, 2.59, 7.48], [-2.96, 2.6, 9.91], [-10.41, 5.21, 9.83], [-7.6, 2.6, 10.0], [-5.25, 5.21, 10.16], [-0.03, 2.6, 12.42], [-2.58, 0.0, 12.52], [-2.6, 2.6, 12.59], [-5.19, 2.6, 12.65], [-7.84, 0.0, 12.53], [-7.81, 2.6, 12.45], [-2.6, 2.6, 15.14], [0.0, 0.0, 15.14], [-7.81, 2.6, 15.14], [-5.21, 0.0, 15.14], [0.0, 2.6, 17.74], [-2.6, 0.0, 17.74], [-2.6, 2.6, 17.74], [-5.21, 2.6, 17.74], [-7.81, 0.0, 17.74], [-7.81, 2.6, 17.74], [-2.6, 2.6, 20.35], [0.0, 0.0, 20.35], [-7.81, 2.6, 20.35], [-5.21, 0.0, 20.35], [0.0, 2.6, 22.95], [-2.6, 0.0, 22.95], [-2.6, 2.6, 22.95], [-5.21, 2.6, 22.95], [-7.81, 0.0, 22.95], [-7.81, 2.6, 22.95], [-2.6, 2.6, 25.56], [0.0, 0.0, 25.56], [-7.81, 2.6, 25.56], [-5.21, 0.0, 25.56], [-0.02, 2.6, 28.02], [-2.65, 0.0, 28.21], [-2.59, 2.61, 28.31], [-5.18, 2.6, 28.3], [-7.78, 0.0, 28.11], [-7.81, 2.6, 28.18], [-2.29, 2.61, 30.81], [-0.0, 0.0, 30.41], [-8.0, 2.6, 30.58], [-5.33, 0.0, 30.82], [-5.32, 2.64, 33.26], [-8.82, 0.0, 33.28], [-7.76, 2.48, 34.22], [-3.22, 0.95, 46.37], [-0.81, 4.86, 46.08], [-9.64, 0.96, 44.31], [-2.06, 0.96, 44.08], [-0.47, 4.86, 42.23], [-3.23, 4.86, 41.9], [-1.71, 0.94, 40.16], [-9.65, 4.85, 39.8], [-2.81, 4.84, 37.9], [-0.51, 1.02, 37.82], [-9.56, 5.03, 36.1], [-1.6, 4.25, 35.54], [-8.43, 2.25, 46.37], [-6.02, 0.96, 46.08], [-4.43, 2.26, 44.31], [-7.26, 2.26, 44.08], [-5.68, 0.96, 42.23], [-8.44, 0.96, 41.9], [-6.87, 2.28, 40.09], [-4.44, 0.96, 39.79], [-8.05, 0.98, 37.96], [-5.72, 2.27, 37.63], [-4.12, 0.77, 35.87], [-6.95, 1.14, 35.61], [-3.22, 3.55, 46.37], [-0.81, 2.26, 46.08], [-9.64, 3.56, 44.31], [-2.06, 3.56, 44.08], [-0.47, 2.26, 42.23], [-3.23, 2.26, 41.9], [-1.69, 3.55, 40.11], [-9.67, 2.24, 39.84], [-2.93, 2.21, 37.97], [-0.5, 3.53, 37.77], [-9.25, 2.42, 35.72], [-1.68, 1.72, 35.63], [-8.43, 4.85, 46.37], [-6.02, 3.56, 46.08], [-4.43, 4.87, 44.31], [-7.26, 4.86, 44.08], [-5.68, 3.56, 42.23], [-8.44, 3.56, 41.9], [-6.92, 4.88, 40.14], [-4.43, 3.57, 39.79], [-8.14, 3.59, 37.95], [-5.68, 4.87, 37.79], [-4.07, 3.48, 35.98], [-7.02, 3.85, 35.67]], "relaxed_positions_A": [[-0.29, 2.61, 7.51], [-3.16, 0.0, 7.39], [-2.52, 2.59, 7.48], [-2.96, 2.6, 9.91], [-10.41, 5.21, 9.83], [-7.6, 2.6, 10.0], [-5.25, 5.21, 10.16], [-0.03, 2.6, 12.42], [-2.58, 0.0, 12.52], [-2.6, 2.6, 12.59], [-5.19, 2.6, 12.65], [-7.84, 0.0, 12.53], [-7.81, 2.6, 12.45], [-2.6, 2.6, 15.14], [0.0, 0.0, 15.14], [-7.81, 2.6, 15.14], [-5.21, 0.0, 15.14], [0.0, 2.6, 17.74], [-2.6, 0.0, 17.74], [-2.6, 2.6, 17.74], [-5.21, 2.6, 17.74], [-7.81, 0.0, 17.74], [-7.81, 2.6, 17.74], [-2.6, 2.6, 20.35], [0.0, 0.0, 20.35], [-7.81, 2.6, 20.35], [-5.21, 0.0, 20.35], [0.0, 2.6, 22.95], [-2.6, 0.0, 22.95], [-2.6, 2.6, 22.95], [-5.21, 2.6, 22.95], [-7.81, 0.0, 22.95], [-7.81, 2.6, 22.95], [-2.6, 2.6, 25.56], [0.0, 0.0, 25.56], [-7.81, 2.6, 25.56], [-5.21, 0.0, 25.56], [-0.01, 2.6, 28.04], [-2.64, -0.0, 28.23], [-2.59, 2.6, 28.3], [-5.18, 2.61, 28.28], [-7.78, -0.0, 28.1], [-7.81, 2.6, 28.16], [-2.3, 2.59, 30.81], [0.02, -0.01, 30.45], [-7.98, 2.58, 30.57], [-5.34, 0.06, 30.77], [-5.3, 2.83, 33.27], [-8.69, -0.1, 33.32], [-7.68, 2.61, 34.28], [-3.27, 0.92, 46.4], [-0.86, 4.83, 46.11], [-9.69, 0.93, 44.34], [-2.1, 0.93, 44.11], [-0.52, 4.83, 42.26], [-3.28, 4.83, 41.94], [-1.78, 0.91, 40.18], [-9.74, 4.84, 39.86], [-2.8, 4.82, 37.95], [-0.46, 1.0, 37.85], [-9.73, 5.01, 36.09], [-1.67, 4.29, 35.55], [-8.48, 2.22, 46.4], [-6.06, 0.93, 46.11], [-4.48, 2.23, 44.34], [-7.31, 2.23, 44.11], [-5.72, 0.93, 42.26], [-8.49, 0.93, 41.94], [-6.93, 2.23, 40.12], [-4.54, 0.95, 39.89], [-8.02, 0.9, 37.87], [-5.81, 2.32, 37.79], [-4.22, 0.79, 35.88], [-6.8, 1.26, 35.62], [-3.27, 3.52, 46.4], [-0.86, 2.23, 46.11], [-9.69, 3.53, 44.34], [-2.1, 3.53, 44.11], [-0.52, 2.23, 42.26], [-3.28, 2.23, 41.94], [-1.67, 3.52, 40.11], [-9.68, 2.2, 39.9], [-3.05, 2.2, 38.09], [-0.58, 3.46, 37.79], [-9.07, 2.43, 35.83], [-1.88, 1.79, 35.82], [-8.48, 4.82, 46.4], [-6.06, 3.53, 46.11], [-4.48, 4.84, 44.34], [-7.31, 4.83, 44.11], [-5.72, 3.53, 42.26], [-8.49, 3.53, 41.94], [-6.95, 4.84, 40.12], [-4.46, 3.57, 39.87], [-8.26, 3.53, 38.09], [-5.57, 4.89, 37.85], [-4.11, 3.5, 36.1], [-6.98, 3.92, 35.84]], "largest_force_eV_per_A": 0.079}, "notes_on_the_results": {"warnings": ["Sr₃BiN's bare levels, and so the dipole, are those of its partly filled plane, and may be far from a real surface's. So may the line-up, where the crystals hardly bond.", "The comparison with measurements had no search of the whole zone, and took every spin–orbit shift from r²SCAN, so it doesn't test how the edges of Sr₃BiN are found here."]}, "run_times": ["structure search with the learned potential PET-MAD and D3 (98 atoms): 168 s on 16 vCPUs (AMD EPYC).", "r²SCAN+rVV10 potentials and edges of a bulk crystal in our DFT code (5 atoms): 5 s on 16 vCPUs (AMD EPYC).", "HSE06 band edges of a bulk crystal in our DFT code (5 atoms): 6 s on 16 vCPUs (AMD EPYC).", "r²SCAN+rVV10 relaxation of a slab in our DFT code, 4 runs (48 to 98 atoms): 76 to 1,129 s each on 16 vCPUs (Intel Xeon).", "r²SCAN+rVV10 single point of a slab in our DFT code, 3 runs (48 to 98 atoms): 71 to 741 s each on 16 vCPUs (Intel Xeon).", "HSE06 band edges of Sr₃BiN, at listed points and over the zone, in our DFT code (5 atoms): 8 s on 16 vCPUs (AMD EPYC).", "HSE06 band edges of Sr₃BiN over the zone, without and with spin–orbit coupling, each started from r²SCAN, in our DFT code (5 atoms): 65 s on 16 vCPUs (Intel Xeon)."]}